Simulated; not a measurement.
{"material": "P6₃mc ZnO(10-10) on R-3c RhF₃(01-12)", "family": "junctions of semiconductors and insulators", "design": {"substrate": "RhF3", "film": "ZnO", "fit": 1}, "method": "One abrupt interface between two stoichiometric slabs in vacuum, at 0 K, with the film strained to the substrate. Indices are on the axes of each space group's standard setting. Each crystal was relaxed beforehand in r²SCAN+rVV10 in VASP. The learned potential PET-MAD ranked its faces and endings, and with D3 chose the arrangement, and but for magnetic metals and some other magnets set the film's thinning and inner displacements and each slab's far face, which DFT holds as they are. r²SCAN+rVV10 in our DFT code (PAW, 480 eV, dipole correction) relaxed up to 6 Å on each side of the interface, and the same atoms of each slab alone, for up to three pairs of endings. The values are those of the pair with the highest work of separation less the cost of its two cuts, which is the potential's less what the bare slabs gain in DFT. Band edges are those of the unstrained bulk crystals in HSE06, plus any spin–orbit shift from r²SCAN in VASP, lined up by the atoms' potentials in each slab's middle, and followed to the interface along any field there.", "check_against_measurements": {"summary": "The valence offsets were compared with published measurements on 103 pairs, whatever face was measured, and the conduction offsets on 40, many of them derived from measured gaps. They were 0.91 and 0.93 eV off (root mean square). Half of the valence offsets were within 0.38 eV, but 19 missed by over 1 eV, and the worst by 3.9 eV. Sorted afterwards, those with a face that is said to be made neutral by a partly filled plane, or with a warning of a field, did no better than predicting no change, and those with a gap of over 6 eV were about 1.2 eV off. The work and the dipole are unchecked. About a fifth of the library was added after this comparison: most of its magnets, ordered alloys and semimetals, every crystal of over 24 atoms, and those with Pr, Nd or a noble gas.", "properties": {"valence offset": {"bar": "missed, with a mean error in a change of 0.92 eV, against a bar of 0.35 and 1.76 for predicting no change", "least_change_taken_as_resolved": "0.95 eV"}, "conduction offset": {"bar": "missed, with a mean error in a change of 0.70 eV, against a bar of 0.35 and 1.42 for predicting no change", "least_change_taken_as_resolved": "0.95 eV"}}}, "known_limit": "Our DFT code often warns that a k-mesh, which is shifted off Γ, lacks the crystal's symmetry. For 107 bulk crystals with that warning, the HSE06 gaps were within 0.1 eV of VASP's. Its effect on the slabs is untested.", "warnings": ["Nothing tests how far the two crystals would react in time, or whether this interface could be grown. Other faces, endings or oxygen contents can give very different values."], "caution": "Some of these results are doubtful; see the notes after them.", "substrate": {"formula": "RhF3", "space_group": "R-3c", "lattice_lengths_A": [4.837, 4.837, 13.542], "face": "(01-12)", "cells_in_the_ending": 1, "outer_planes_before_relaxing": "F, F₂ at 1.2 Å, Rh₂ at 1.8 Å, F₂ at 2.4 Å (the cut goes through a plane of F₂, and leaves it partly filled, with F)", "on_the_relaxed_bare_face": "each element's outermost atom lies at a depth of 0.0 Å for F and 1.7 Å for Rh", "hse06_gap_eV": 3.2, "r2scan_rvv10_gap_without_spin_orbit_coupling_eV": 1.43, "spin_orbit_coupling_included": true, "bare_ionisation_energy_eV": 9.55, "bare_electron_affinity_eV": 6.35}, "film": {"formula": "ZnO", "space_group": "P6_3mc", "lattice_lengths_A": [3.232, 3.232, 5.202], "face": "(10-10)", "cells_in_the_ending": 1, "outer_planes_before_relaxing": "ZnO, ZnO at 0.9 Å, ZnO at 2.8 Å", "on_the_relaxed_bare_face": "each element's outermost atom lies at a depth of 0.0 Å for O and 0.3 Å for Zn", "note": "The lattice lengths are the unstrained crystal's, and the bare levels the strained film's.", "hse06_gap_eV": 2.52, "r2scan_rvv10_gap_without_spin_orbit_coupling_eV": 1.19, "spin_orbit_coupling_included": true, "bare_ionisation_energy_eV": 7.07, "bare_electron_affinity_eV": 4.55}, "fit": "3 cells of ZnO(10-10) on 2 of RhF₃(01-12), with [0001] along [01-1-1], in 51.4 Å² and 208 atoms; the film is strained by +2.0% and −0.2% in the plane and −0.9% along its normal", "values": {"valence_offset_eV": 0.32, "conduction_offset_eV": -0.36, "work_of_separation_J_per_m2": 1.37, "shortest_distance_across_A": 1.93, "interface_dipole_eV": -2.16, "alignment": "straddling (type I), with the lower conduction edge in ZnO and the higher valence edge in ZnO"}, "standard_errors": {}, "definitions": {"valence_offset_eV": "The film's valence edge less the substrate's.", "conduction_offset_eV": "The film's conduction edge less the substrate's.", "work_of_separation_J_per_m2": "The energy to part the interface into two relaxed slabs, with the film still strained.", "shortest_distance_across_A": "The shortest distance between an atom of the substrate and one of the film.", "interface_dipole_eV": "How far joining raises the film's levels against the substrate's, from where a common vacuum level puts them."}, "search": ["the learned potential PET-MAD, with D3's dispersion, relaxed 32 placings, and has a work of separation of 1.32 J/m² for this one", "RhF₃ ends, before relaxing and in one cell of its face, in F, F₂ at 1.2 Å, Rh₂ at 1.8 Å, F₂ at 2.4 Å (the cut goes through a plane of F₂, and leaves it partly filled, with F)", "ZnO ends, before relaxing and in one cell of its face, in ZnO, ZnO at 0.9 Å, ZnO at 2.8 Å"], "other_endings": [], "bonding": "shortest distance across 1.93 Å (Zn–F, the film's atom first); contacts within 1.17 times their covalent radii and 0.7 Å of both atoms' shortest: Zn–F 3.9 per nm² at 1.93–2.04 Å, O–Rh 3.9 per nm² at 2.12–2.23 Å", "structure": {"cell_A": [[0.0, 5.308, 0.0], [-9.674, 0.0, 0.0], [0.0, 0.0, 60.48]], "symbols": "F F F Rh Rh F F F F F F Rh Rh F F F F F F Rh Rh F F F F F F Rh Rh F F F F F F Rh Rh F F F F F F Rh Rh F F F F F F Rh Rh F F F F F F Rh Rh F F F F F F Rh Rh F F F F F F Rh Rh F F F F F F Rh Rh F F F F F F Rh Rh F F F F F F Rh Rh F F F F F F Rh Rh F F F Zn O Zn O Zn O Zn O Zn O Zn O Zn O Zn O Zn O Zn O Zn O Zn O Zn O Zn O Zn O Zn O Zn O Zn O Zn O Zn O Zn O Zn O Zn O Zn O Zn O Zn O Zn O Zn O Zn O Zn O Zn O Zn O Zn O Zn O Zn O Zn O Zn O Zn O Zn O Zn O Zn O Zn O Zn O Zn O Zn O Zn O Zn O Zn O", "substrate_atoms": 112, "positions_from_the_learned_potential_A": [[-0.87, 2.93, 7.24], [-3.35, 3.68, 8.28], [-4.12, 1.02, 8.27], [-4.93, 2.7, 8.93], [-2.52, 0.04, 8.93], [-1.7, 1.74, 9.55], [-0.88, 4.41, 9.54], [-3.28, 5.14, 10.74], [-4.04, 2.49, 10.74], [-0.79, 0.55, 11.9], [-1.62, 3.2, 11.91], [-2.42, 4.91, 12.51], [-4.83, 2.25, 12.52], [-4.05, 3.96, 13.13], [-3.21, 1.3, 13.13], [-0.84, 2.03, 14.3], [-1.58, 4.68, 14.3], [-3.21, 2.75, 15.46], [-4.05, 0.09, 15.46], [-4.84, 1.8, 16.08], [-2.42, 4.45, 16.08], [-1.63, 0.85, 16.7], [-0.79, 3.51, 16.7], [-3.25, 4.23, 17.86], [-4.0, 1.58, 17.86], [-0.79, 4.95, 19.03], [-1.63, 2.3, 19.03], [-2.42, 4.0, 19.64], [-4.84, 1.35, 19.64], [-4.05, 3.06, 20.26], [-3.21, 0.4, 20.26], [-0.84, 1.13, 21.42], [-1.58, 3.78, 21.42], [-3.21, 1.85, 22.59], [-4.05, 4.5, 22.59], [-4.84, 0.9, 23.21], [-2.42, 3.55, 23.21], [-1.63, 5.26, 23.82], [-0.79, 2.61, 23.82], [-3.25, 3.33, 24.99], [-4.0, 0.68, 24.99], [-0.79, 4.05, 26.15], [-1.63, 1.4, 26.15], [-2.42, 3.1, 26.78], [-4.85, 0.45, 26.74], [-4.06, 2.16, 27.36], [-3.22, 4.81, 27.36], [-0.8, 0.18, 28.54], [-1.6, 2.86, 28.61], [-3.09, 0.98, 29.6], [-3.96, 3.58, 29.62], [-4.67, 0.01, 30.15], [-2.4, 2.65, 30.44], [-1.42, 4.29, 31.04], [-0.8, 1.61, 31.0], [-3.71, 4.92, 31.75], [-5.71, 2.93, 7.24], [-8.19, 3.68, 8.28], [-8.96, 1.02, 8.27], [-0.1, 2.7, 8.93], [-7.36, 0.04, 8.93], [-6.53, 1.74, 9.55], [-5.72, 4.41, 9.54], [-8.11, 5.14, 10.74], [-8.87, 2.49, 10.74], [-5.63, 0.55, 11.9], [-6.46, 3.2, 11.91], [-7.25, 4.91, 12.51], [-9.67, 2.25, 12.52], [-8.88, 3.96, 13.13], [-8.05, 1.3, 13.13], [-5.67, 2.03, 14.3], [-6.42, 4.68, 14.3], [-8.05, 2.75, 15.46], [-8.88, 0.09, 15.46], [-9.67, 1.8, 16.08], [-7.26, 4.45, 16.08], [-6.46, 0.85, 16.7], [-5.63, 3.51, 16.7], [-8.09, 4.23, 17.86], [-8.84, 1.58, 17.86], [-5.63, 4.95, 19.03], [-6.46, 2.3, 19.03], [-7.26, 4.0, 19.64], [-9.67, 1.35, 19.64], [-8.88, 3.06, 20.26], [-8.05, 0.4, 20.26], [-5.67, 1.13, 21.42], [-6.42, 3.78, 21.42], [-8.05, 1.85, 22.59], [-8.88, 4.5, 22.59], [-9.67, 0.9, 23.21], [-7.26, 3.55, 23.21], [-6.46, 5.26, 23.82], [-5.63, 2.61, 23.82], [-8.09, 3.33, 24.99], [-8.84, 0.68, 24.99], [-5.63, 4.05, 26.15], [-6.46, 1.4, 26.15], [-7.26, 3.1, 26.79], [-0.0, 0.44, 26.76], [-8.87, 2.14, 27.41], [-8.07, 4.79, 27.41], [-5.7, 0.26, 28.49], [-6.48, 2.89, 28.59], [-7.88, 1.0, 29.87], [-8.69, 3.57, 29.91], [-9.55, 5.3, 30.28], [-7.01, 2.69, 30.55], [-6.21, 4.43, 31.03], [-5.33, 1.71, 30.9], [-8.7, 5.11, 31.99], [-0.16, 3.59, 52.92], [-0.15, 0.1, 53.24], [-1.77, 0.76, 52.47], [-1.77, 2.73, 52.35], [-1.76, 3.42, 50.45], [-1.76, 0.08, 50.52], [-0.15, 0.74, 49.62], [-0.15, 2.72, 49.59], [-0.15, 3.41, 47.74], [-0.15, 0.08, 47.75], [-1.76, 0.76, 46.83], [-1.76, 2.74, 46.82], [-1.76, 3.41, 44.97], [-1.76, 0.08, 44.97], [-0.15, 0.76, 44.05], [-0.15, 2.74, 44.05], [-0.15, 3.41, 42.19], [-0.15, 0.08, 42.2], [-1.76, 0.76, 41.28], [-1.76, 2.74, 41.27], [-1.76, 3.41, 39.42], [-1.76, 0.08, 39.42], [-0.15, 0.76, 38.5], [-0.15, 2.74, 38.5], [-0.18, 3.35, 36.59], [-0.18, 0.03, 36.7], [-8.18, 0.75, 35.99], [-8.15, 2.7, 35.83], [-1.78, 3.33, 33.75], [-1.8, 5.27, 34.0], [-0.09, 0.71, 33.45], [-0.12, 2.57, 33.36], [-3.38, 3.59, 52.92], [-3.38, 0.1, 53.24], [-4.99, 0.76, 52.47], [-4.99, 2.73, 52.35], [-4.99, 3.42, 50.45], [-4.99, 0.08, 50.52], [-3.38, 0.74, 49.62], [-3.38, 2.72, 49.59], [-3.37, 3.41, 47.74], [-3.37, 0.08, 47.75], [-4.99, 0.76, 46.83], [-4.99, 2.74, 46.82], [-4.99, 3.41, 44.97], [-4.99, 0.08, 44.97], [-3.37, 0.76, 44.05], [-3.37, 2.74, 44.05], [-3.37, 3.41, 42.19], [-3.37, 0.08, 42.2], [-4.99, 0.76, 41.28], [-4.99, 2.74, 41.27], [-4.99, 3.41, 39.42], [-4.99, 0.08, 39.42], [-3.37, 0.76, 38.5], [-3.37, 2.74, 38.5], [-3.44, 3.37, 36.59], [-3.42, 0.05, 36.67], [-1.79, 0.73, 35.83], [-1.83, 2.69, 35.72], [-4.95, 3.35, 33.42], [-5.04, 5.3, 33.87], [-3.34, 0.8, 33.21], [-3.2, 2.58, 32.54], [-6.61, 3.59, 52.92], [-6.6, 0.1, 53.24], [-8.22, 0.76, 52.47], [-8.22, 2.73, 52.35], [-8.21, 3.42, 50.45], [-8.21, 0.08, 50.52], [-6.6, 0.74, 49.62], [-6.6, 2.72, 49.59], [-6.6, 3.41, 47.74], [-6.6, 0.08, 47.75], [-8.21, 0.76, 46.83], [-8.21, 2.74, 46.82], [-8.21, 3.41, 44.97], [-8.21, 0.08, 44.97], [-6.6, 0.76, 44.05], [-6.6, 2.74, 44.05], [-6.6, 3.41, 42.19], [-6.6, 0.08, 42.2], [-8.21, 0.76, 41.28], [-8.21, 2.74, 41.27], [-8.21, 3.41, 39.42], [-8.21, 0.08, 39.42], [-6.6, 0.76, 38.5], [-6.6, 2.74, 38.5], [-6.5, 3.38, 36.6], [-6.51, 0.04, 36.72], [-4.99, 0.74, 35.71], [-4.98, 2.71, 35.44], [-8.19, 3.36, 33.91], [-8.08, 5.27, 34.24], [-6.69, 0.73, 33.18], [-6.81, 2.59, 32.67]], "relaxed_positions_A": [[-0.87, 2.93, 7.24], [-3.35, 3.68, 8.28], [-4.12, 1.02, 8.27], [-4.93, 2.7, 8.93], [-2.52, 0.04, 8.93], [-1.7, 1.74, 9.55], [-0.88, 4.41, 9.54], [-3.28, 5.14, 10.74], [-4.04, 2.49, 10.74], [-0.79, 0.55, 11.9], [-1.62, 3.2, 11.91], [-2.42, 4.91, 12.51], [-4.83, 2.25, 12.52], [-4.05, 3.96, 13.13], [-3.21, 1.3, 13.13], [-0.84, 2.03, 14.3], [-1.58, 4.68, 14.3], [-3.21, 2.75, 15.46], [-4.05, 0.09, 15.46], [-4.84, 1.8, 16.08], [-2.42, 4.45, 16.08], [-1.63, 0.85, 16.7], [-0.79, 3.51, 16.7], [-3.25, 4.23, 17.86], [-4.0, 1.58, 17.86], [-0.79, 4.95, 19.03], [-1.63, 2.3, 19.03], [-2.42, 4.0, 19.64], [-4.84, 1.35, 19.64], [-4.05, 3.06, 20.26], [-3.21, 0.4, 20.26], [-0.84, 1.13, 21.42], [-1.58, 3.78, 21.42], [-3.21, 1.85, 22.59], [-4.05, 4.5, 22.59], [-4.84, 0.9, 23.21], [-2.42, 3.55, 23.21], [-1.63, 5.26, 23.82], [-0.79, 2.61, 23.82], [-3.25, 3.33, 24.99], [-4.0, 0.68, 24.99], [-0.79, 4.05, 26.15], [-1.63, 1.4, 26.15], [-2.42, 3.1, 26.78], [-4.85, 0.45, 26.74], [-4.07, 2.16, 27.35], [-3.22, 4.82, 27.36], [-0.81, 0.18, 28.53], [-1.59, 2.86, 28.6], [-3.1, 1.0, 29.58], [-3.96, 3.58, 29.61], [-4.67, 0.01, 30.14], [-2.4, 2.65, 30.43], [-1.42, 4.29, 31.02], [-0.8, 1.6, 30.98], [-3.67, 4.93, 31.72], [-5.71, 2.93, 7.24], [-8.19, 3.68, 8.28], [-8.96, 1.02, 8.27], [-0.1, 2.7, 8.93], [-7.36, 0.04, 8.93], [-6.53, 1.74, 9.55], [-5.72, 4.41, 9.54], [-8.11, 5.14, 10.74], [-8.87, 2.49, 10.74], [-5.63, 0.55, 11.9], [-6.46, 3.2, 11.91], [-7.25, 4.91, 12.51], [-9.67, 2.25, 12.52], [-8.88, 3.96, 13.13], [-8.05, 1.3, 13.13], [-5.67, 2.03, 14.3], [-6.42, 4.68, 14.3], [-8.05, 2.75, 15.46], [-8.88, 0.09, 15.46], [-9.67, 1.8, 16.08], [-7.26, 4.45, 16.08], [-6.46, 0.85, 16.7], [-5.63, 3.51, 16.7], [-8.09, 4.23, 17.86], [-8.84, 1.58, 17.86], [-5.63, 4.95, 19.03], [-6.46, 2.3, 19.03], [-7.26, 4.0, 19.64], [-9.67, 1.35, 19.64], [-8.88, 3.06, 20.26], [-8.05, 0.4, 20.26], [-5.67, 1.13, 21.42], [-6.42, 3.78, 21.42], [-8.05, 1.85, 22.59], [-8.88, 4.5, 22.59], [-9.67, 0.9, 23.21], [-7.26, 3.55, 23.21], [-6.46, 5.26, 23.82], [-5.63, 2.61, 23.82], [-8.09, 3.33, 24.99], [-8.84, 0.68, 24.99], [-5.63, 4.05, 26.15], [-6.46, 1.4, 26.15], [-7.26, 3.1, 26.79], [-0.0, 0.45, 26.76], [-8.88, 2.14, 27.4], [-8.07, 4.8, 27.4], [-5.71, 0.27, 28.49], [-6.48, 2.9, 28.59], [-7.88, 1.01, 29.86], [-8.67, 3.57, 29.89], [-9.55, 5.29, 30.27], [-7.0, 2.69, 30.55], [-6.21, 4.43, 31.02], [-5.31, 1.72, 30.89], [-8.69, 5.12, 31.97], [-0.16, 3.59, 52.91], [-0.15, 0.09, 53.23], [-1.76, 0.75, 52.46], [-1.77, 2.72, 52.34], [-1.76, 3.42, 50.43], [-1.76, 0.07, 50.51], [-0.15, 0.73, 49.61], [-0.15, 2.72, 49.58], [-0.15, 3.4, 47.73], [-0.15, 0.08, 47.74], [-1.76, 0.75, 46.82], [-1.76, 2.73, 46.81], [-1.76, 3.4, 44.96], [-1.76, 0.08, 44.96], [-0.15, 0.75, 44.04], [-0.15, 2.73, 44.04], [-0.15, 3.4, 42.18], [-0.15, 0.08, 42.19], [-1.76, 0.75, 41.27], [-1.76, 2.73, 41.26], [-1.76, 3.4, 39.41], [-1.76, 0.08, 39.41], [-0.15, 0.75, 38.49], [-0.15, 2.73, 38.49], [-0.18, 3.34, 36.59], [-0.18, 0.02, 36.68], [-8.18, 0.75, 35.99], [-8.15, 2.69, 35.82], [-1.77, 3.33, 33.75], [-1.79, 5.28, 33.98], [-0.08, 0.73, 33.45], [-0.11, 2.58, 33.31], [-3.38, 3.59, 52.91], [-3.38, 0.09, 53.23], [-4.99, 0.75, 52.46], [-4.99, 2.72, 52.34], [-4.99, 3.42, 50.43], [-4.99, 0.07, 50.51], [-3.37, 0.73, 49.61], [-3.37, 2.72, 49.58], [-3.37, 3.4, 47.73], [-3.37, 0.08, 47.74], [-4.99, 0.75, 46.82], [-4.99, 2.73, 46.81], [-4.99, 3.4, 44.96], [-4.99, 0.08, 44.96], [-3.37, 0.75, 44.04], [-3.37, 2.73, 44.04], [-3.37, 3.4, 42.18], [-3.37, 0.08, 42.19], [-4.99, 0.75, 41.27], [-4.99, 2.73, 41.26], [-4.99, 3.4, 39.41], [-4.99, 0.08, 39.41], [-3.37, 0.75, 38.49], [-3.37, 2.73, 38.49], [-3.44, 3.37, 36.59], [-3.43, 0.04, 36.65], [-1.79, 0.73, 35.82], [-1.83, 2.69, 35.71], [-4.96, 3.35, 33.43], [-5.04, 5.31, 33.85], [-3.34, 0.81, 33.2], [-3.2, 2.58, 32.52], [-6.6, 3.59, 52.91], [-6.6, 0.09, 53.23], [-8.21, 0.75, 52.46], [-8.22, 2.72, 52.34], [-8.21, 3.42, 50.43], [-8.21, 0.07, 50.51], [-6.6, 0.73, 49.61], [-6.6, 2.72, 49.58], [-6.6, 3.4, 47.73], [-6.6, 0.08, 47.74], [-8.21, 0.75, 46.82], [-8.21, 2.73, 46.81], [-8.21, 3.4, 44.96], [-8.21, 0.08, 44.96], [-6.6, 0.75, 44.04], [-6.6, 2.73, 44.04], [-6.6, 3.4, 42.18], [-6.6, 0.08, 42.19], [-8.21, 0.75, 41.27], [-8.21, 2.73, 41.26], [-8.21, 3.4, 39.41], [-8.21, 0.08, 39.41], [-6.6, 0.75, 38.49], [-6.6, 2.73, 38.49], [-6.5, 3.37, 36.6], [-6.5, 0.03, 36.7], [-4.99, 0.73, 35.7], [-4.98, 2.71, 35.42], [-8.2, 3.36, 33.91], [-8.09, 5.28, 34.23], [-6.7, 0.73, 33.17], [-6.81, 2.58, 32.66]], "largest_force_eV_per_A": 0.073}, "notes_on_the_results": {"warnings": ["Alone, the slab of RhF₃ has states deep in its gap, as a face that isn't fully reconstructed does. Its bare levels, the dipole and the work may therefore be far from a real surface's, and so may the line-up where the crystals hardly bond."]}, "run_times": ["structure search with the learned potential PET-MAD and D3 (208 atoms): 757 s on 16 vCPUs (AMD EPYC).", "r²SCAN+rVV10 potentials and edges of a bulk crystal in our DFT code, 2 runs (4 to 8 atoms): 4 s each on 16 vCPUs (AMD EPYC).", "HSE06 band edges of a bulk crystal in our DFT code, 2 runs (4 to 8 atoms): 6 to 13 s each on 16 vCPUs (AMD EPYC, Intel Xeon).", "r²SCAN+rVV10 relaxation of a slab in our DFT code, 3 runs (96 to 208 atoms): 74 to 653 s each on 16 vCPUs (Intel Xeon).", "r²SCAN+rVV10 single point of a slab in our DFT code, 3 runs (96 to 208 atoms): 49 to 266 s each on 16 vCPUs (AMD EPYC, Intel Xeon)."]}